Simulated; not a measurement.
{"property": "local vibrational modes of a defect", "host": "α-Al₂O₃", "formula": "Al2O3", "defect": "an interstitial H paired with an interstitial O", "symbol": "H_i–O_i", "charge": "+1", "space_group_of_the_host": "R-3c", "series": ["Local modes of an interstitial H paired with another defect, in α-Al₂O₃", "Local modes of H_i–O_i in α-Al₂O₃, by charge", "Local modes of H_i–O_i(+1) across hosts"], "method": "Every value is calculated by DFT, and not measured, in the plane-wave PAW program VASP 6.6.1, and is in the meta-GGA r²SCAN unless it's under another method's name. The cell has 190 sites, on the lattice of r²SCAN in our DFT code, with one mean-value k-point, a cutoff of 500 eV and the PAW files Al, H_GW and O_GW_new. Its charge has a uniform background, and its forces no correction for that. Each run began with a rough one in PBEsol, from neutral atoms, whose mismatch in charge can set off a BRMIX warning there. The form and spin that it starts from were the lowest at this charge in HSE06, in a search of many sites, shapes and spins in our DFT code, on an earlier build, in which this charge is stable for some Fermi levels. That leaves out states whose carrier spreads into the host's bands. Such a search misses a lower form in about 4% of cases. r²SCAN relaxed that start, and moved each light atom (H#2 and O#1) by ±0.02 Å along three axes. The other force constants began as the perfect supercell's in r²SCAN, with guessed springs for new bonds. Those that a local mode needs were then calculated, by further moves along it, until at least 95% of it lay along calculated moves. That analysis is by our own code. To compare methods, r²SCAN, the screened hybrid HSE06 and the GGAs PBEsol and RPBE were each set to relax the defect in a cell of 80 sites with one k-point, and to move it there along the highest of those modes, up to three (only the highest of a degenerate set), allowing for a small change in their shape. All keep that one lattice. Each method's own would change its values. A stretch's anharmonic levels solve Schrödinger's equation on r²SCAN's curve along that mode alone. That leaves out its coupling to bends, rotation and the neighbours' own motion, which matters most for H between two atoms or in a strong hydrogen bond. There is no dispersion term, spin–orbit coupling, temperature or zero-point expansion of the lattice.", "lab_check": "For modes of H, r²SCAN passed a check against 43 measured lines, mostly stretches, in Si, Ge, III–V and II–VI compounds and oxides. Taking the anharmonic fundamental where one is given, it was 3.3% off on average and 12% at worst, and its changes between defects in one host were 15% off, with the right sign in all 61 that were over 3%. Ten of those stretches have only a harmonic value, which was 5% too high on average. With the same anharmonic shifts, HSE06 was about 4% off (mostly too high), PBEsol 6% (mostly too low) and RPBE 3%. For modes of heavier atoms, r²SCAN passed a check against 45 measured lines in semiconductors, with none in an oxide. It found no mode for one. Its harmonic values of the rest were 2.0% off on average and 9% at worst, and its changes between defects in one host were 8% off, with the right sign in 269 of the 270 that were over 3%. HSE06 was about 2% off, and PBEsol and RPBE 3 to 4% too low. Over both H and heavier atoms, 45 isotope shifts were 4.6% off. Most of the measured lines were read in abstracts, reviews and tables, and no mode in a gap of the host's bands was among them.", "known_error": "Most defects' modes in such crystals differ by under 3% between this cell and a smaller one. But among those for which the smaller was given up, as here, they differed by up to 15%, and no cell larger than this one was tried. Harder PAW files at 950 eV changed 115 defects' modes by 0.5% on average and 7% at most. Moving every atom changed three defects' by at most 0.2%. A mode near a band's edge can count as local in one cell and not in another, and one can be missed if it's weakly localised, above all in a gap, or if it lies mostly on a displaced neighbour. Under 1,000 cm⁻¹ HSE06's values, which come from its forces, are now and then rough. ", "definitions": "A local mode here lies outside the perfect crystal's phonon bands (over 1% above their top, or in a gap and 2.5% clear of them), and has at least 30% of its kinetic energy on the light atoms and their neighbours. The defect's other atoms may have modes of their own, which are given apart, and only where they were calculated and lie over 2% above the bands. The point group is that of the atoms within about 3 Å of the defect, to 0.05 Å. Modes that it makes degenerate are given as one, at their mean, since the cell's shape and its k-points can split them, and can lower the point group too. Wavenumbers are harmonic unless they're called anharmonic, and are for each element's commonest isotope. Whether a mode shows in infrared absorption or Raman scattering isn't calculated. A light atom's force constants and own wavenumbers are with every other atom held, along its three principal axes, and aren't lines of a spectrum. Its quartiles are those of the wavenumbers among which its kinetic energy along that axis is shared once all atoms move. Inside the host's bands these are rough, since they rest mostly on the perfect crystal's force constants, and are no sharp lines. A small v is a vacancy.", "notes": ["A smaller cell, of 80 sites, was tried first and given up. A light atom's bond came out 0.8% off the search's."], "structure_in_r²SCAN": {"shape": "One H lies between the sites, with 1 O at 1.05 Å. One O lies 0.76 Å from a 4-fold site of O, with 1 H at 1.35 Å, 1 O at 1.45 Å and 2 Al at 1.87 to 1.99 Å. Those two atoms are 1.35 Å apart.", "point_group": "C1", "atoms_Å": {"O#1": "0.000 0.000 0.000", "H#2": "-0.937 -0.243 0.934", "O#3": "-1.542 -0.598 1.718", "O#4": "0.031 -1.154 -0.881", "Al#5": "-0.828 0.947 -1.377", "Al#6": "1.669 -0.532 0.936"}, "largest_force_left_eV/Å": 0.006}, "electrons_in_r²SCAN": {"net_spin_μB": 0, "least_gap_within_one_spin_at_the_k_point_eV": 5.59, "energies_of_other_net_spins_above_it_unrelaxed_with_80_sites_and_one_k_point_eV": {"2 μB": 4.65}}, "top_of_the_host's_phonon_bands_in_r²SCAN": "877 cm⁻¹, from the force constants of a perfect cell of 190 sites. Those lack the long-range field of the longest longitudinal optical waves, which may lie higher, or in a gap. Without that field a gap among the optical bands can also close, and a mode in it then isn't listed.", "local_modes": [{"r²SCAN_wavenumber_cm⁻¹": 2206, "degeneracy": 1, "lies": "152% above the host's phonon bands", "motion": "It mainly stretches O#3–H#2.", "shares_of_its_kinetic_energy": {"H#2": 0.92, "O#3": 0.07}, "moves_for_a_longest_of_1": {"H#2": "0.54 0.38 -0.76", "O#3": "-0.04 -0.02 0.05"}, "changes_of_bonds_with_those_moves": {"H#2–O#3": 1.07, "O#1–H#2": -0.96}, "direction_of_H#2's_move": "41° from the c axis", "isotopes_in_r²SCAN": [{"change": "D in place of H at H#2", "wavenumber_cm⁻¹": 1628, "shift_cm⁻¹": -577.9, "ratio_of_H's_to_D's": 1.355}, {"change": "¹⁸O in place of ¹⁶O at O#3", "wavenumber_cm⁻¹": 2197, "shift_cm⁻¹": -8.8}], "anharmonic_in_r²SCAN": {"fundamental_cm⁻¹": "not given, as the stretch pulls on the neighbours too hard for one coordinate to describe it, which makes its harmonic value rough too", "change_in_O#3–H#2_in_Å_and_energy_in_eV": ["-0.321 2.887", "-0.160 0.393", "0.000 0.000", "0.160 0.131", "0.321 0.378", "0.481 0.920"]}, "by_method_with_80_sites_and_one_k_point_cm⁻¹": {"r²SCAN": 2186, "HSE06": 2312, "PBEsol": 1899, "RPBE": 2053}, "methods'_range_as_%_of_their_mean": 19.5}, {"r²SCAN_wavenumber_cm⁻¹": 1576, "degeneracy": 1, "lies": "80% above the host's phonon bands", "motion": "H#2 moves across its bond to O#3: a bend, or wag.", "shares_of_its_kinetic_energy": {"H#2": 0.98}, "moves_for_a_longest_of_1": {"H#2": "0.20 0.82 0.54"}, "direction_of_H#2's_move": "57° from the c axis", "isotopes_in_r²SCAN": [{"change": "D in place of H at H#2", "wavenumber_cm⁻¹": 1130, "shift_cm⁻¹": -446.0, "ratio_of_H's_to_D's": 1.395}], "by_method_with_80_sites_and_one_k_point_cm⁻¹": {"r²SCAN": 1585, "HSE06": 1595, "PBEsol": 1582, "RPBE": 1570}, "methods'_range_as_%_of_their_mean": 1.6}, {"r²SCAN_wavenumber_cm⁻¹": 1219, "degeneracy": 1, "lies": "39% above the host's phonon bands", "motion": "H#2 moves across its bond to O#3: a bend, or wag.", "shares_of_its_kinetic_energy": {"H#2": 0.91, "O#3": 0.05}, "moves_for_a_longest_of_1": {"H#2": "-0.82 0.45 -0.37", "O#3": "0.05 -0.02 0.03"}, "changes_of_bonds_with_those_moves": {"O#1–H#2": 0.23}, "direction_of_H#2's_move": "68° from the c axis", "isotopes_in_r²SCAN": [{"change": "D in place of H at H#2", "wavenumber_cm⁻¹": 920, "shift_cm⁻¹": -299.9, "ratio_of_H's_to_D's": 1.326}, {"change": "¹⁸O in place of ¹⁶O at O#3", "wavenumber_cm⁻¹": 1216, "shift_cm⁻¹": -3.4}], "by_method_with_80_sites_and_one_k_point_cm⁻¹": {"r²SCAN": 1220, "HSE06": 1212, "PBEsol": 1196, "RPBE": 1197}, "methods'_range_as_%_of_their_mean": 2.0}, {"r²SCAN_wavenumber_cm⁻¹": 1010, "degeneracy": 1, "lies": "15% above the host's phonon bands", "motion": "It mainly stretches O#4–O#1.", "shares_of_its_kinetic_energy": {"O#1": 0.49, "O#4": 0.47}, "moves_for_a_longest_of_1": {"O#1": "-0.02 0.79 0.62", "H#2": "0.06 0.10 -0.04", "O#3": "0.03 0.01 -0.04", "O#4": "0.03 -0.81 -0.53"}, "changes_of_bonds_with_those_moves": {"O#1–H#2": -0.39, "O#1–O#4": 1.97}, "direction_of_O#1's_move": "52° from the c axis", "isotopes_in_r²SCAN": [{"change": "¹⁸O in place of ¹⁶O at O#1", "wavenumber_cm⁻¹": 983, "shift_cm⁻¹": -27.9}, {"change": "¹⁸O in place of ¹⁶O at O#4", "wavenumber_cm⁻¹": 984, "shift_cm⁻¹": -26.3}]}], "light_atoms_in_r²SCAN": [{"atom": "H#2", "neighbours_Å": {"O#3": 1.052}, "nearest_N_O_or_F_that_it_faces": "O#1, at 1.35 Å from it and 2.38 Å from O#3, with an angle of 168° at the H", "principal_axes": [{"axis": "-0.53 -0.38 0.76", "force_constant_eV/Å²": 16.6, "own_wavenumber_cm⁻¹": 2116, "quartiles_cm⁻¹": [2210, 2210, 2210]}, {"axis": "0.19 0.82 0.54", "force_constant_eV/Å²": 9.01, "own_wavenumber_cm⁻¹": 1559, "quartiles_cm⁻¹": [1580, 1580, 1580]}, {"axis": "0.82 -0.44 0.36", "force_constant_eV/Å²": 5.12, "own_wavenumber_cm⁻¹": 1175, "quartiles_cm⁻¹": [1220, 1220, 1220]}], "harmonic_zero_point_energy_saved_by_D_meV": 86}, {"atom": "O#1", "neighbours_Å": {"H#2": 1.345, "O#4": 1.452, "Al#5": 1.866, "Al#6": 1.987}, "principal_axes": [{"axis": "-0.03 0.80 0.60", "force_constant_eV/Å²": 33.9, "own_wavenumber_cm⁻¹": 759, "quartiles_cm⁻¹": [260, 870, 1010]}, {"axis": "0.57 0.51 -0.65", "force_constant_eV/Å²": 18.2, "own_wavenumber_cm⁻¹": 556, "quartiles_cm⁻¹": [350, 540, 650]}, {"axis": "0.82 -0.32 0.47", "force_constant_eV/Å²": 13.7, "own_wavenumber_cm⁻¹": 482, "quartiles_cm⁻¹": [320, 430, 570]}]}], "bonds_by_method_with_80_sites_and_one_k_point_Å": {"H#2–O#3": {"r²SCAN": 1.054, "HSE06": 1.043, "PBEsol": 1.096, "RPBE": 1.07}, "H#2···O#1": {"r²SCAN": 1.339, "HSE06": 1.351, "PBEsol": 1.29, "RPBE": 1.319}, "O#1–H#2": {"r²SCAN": 1.339, "HSE06": 1.351, "PBEsol": 1.29, "RPBE": 1.319}}, "host_crystal": {"primitive_cell_Å": ["-4.7596 0.0000 0.0000", "2.3798 -4.1219 0.0000", "-2.3798 1.3740 4.3321"], "supercell_matrices": {"190 sites": [[-2, -3, -1], [0, 2, -1], [3, 0, -1]], "80 sites": [[-2, -2, 0], [-2, 0, 0], [0, 0, -2]]}}, "run_times": ["r²SCAN relaxation, force constants and local modes, in VASP, in the small cell (82 atoms): 1,422 s on 16 vCPUs (AMD EPYC).", "r²SCAN relaxation, force constants and local modes, in VASP, in the main cell (192 atoms): 5,801 s on 32 vCPUs (AMD EPYC).", "r²SCAN relaxation and displacements, in VASP, in the small cell (82 atoms): 787 s on 16 vCPUs (AMD EPYC).", "HSE06 relaxation and displacements, in VASP, in the small cell (82 atoms): 1,854 s on 16 vCPUs (AMD EPYC).", "PBEsol relaxation and displacements, in VASP, in the small cell (82 atoms): 248 s on 16 vCPUs (Intel Xeon).", "RPBE relaxation and displacements, in VASP, in the small cell (82 atoms): 292 s on 16 vCPUs (AMD EPYC).", "r²SCAN single point at another spin, in VASP, in the small cell (82 atoms): 98 s on 16 vCPUs (Intel Xeon)."]}